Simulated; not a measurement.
{"material": "R-3m RbTbS₂(10-14) on F-43m InP(110)", "family": "junctions of semiconductors and insulators", "design": {"substrate": "InP", "film": "RbTbS2", "fit": 1}, "method": "One abrupt interface between two stoichiometric slabs in vacuum, at 0 K, with the film strained to the substrate. Indices are on the axes of each space group's standard setting. Each crystal was relaxed beforehand in r²SCAN+rVV10 in VASP. The learned potential PET-MAD ranked its faces and endings, and with D3 chose the arrangement, and but for magnetic metals and some other magnets set the film's thinning and inner displacements and each slab's far face, which DFT holds as they are. r²SCAN+rVV10 in our DFT code (PAW, 480 eV, dipole correction) relaxed up to 6 Å on each side of the interface, and the same atoms of each slab alone, for up to three pairs of endings. The values are those of the pair with the highest work of separation less the cost of its two cuts, which is the potential's less what the bare slabs gain in DFT. Band edges are those of the unstrained bulk crystals in HSE06, plus any spin–orbit shift from r²SCAN in VASP, lined up by the atoms' potentials in each slab's middle, and followed to the interface along any field there.", "check_against_measurements": {"summary": "The valence offsets were compared with published measurements on 103 pairs, whatever face was measured, and the conduction offsets on 40, many of them derived from measured gaps. They were 0.91 and 0.93 eV off (root mean square). Half of the valence offsets were within 0.38 eV, but 19 missed by over 1 eV, and the worst by 3.9 eV. Sorted afterwards, those with a face that is said to be made neutral by a partly filled plane, or with a warning of a field, did no better than predicting no change, and those with a gap of over 6 eV were about 1.2 eV off. The work and the dipole are unchecked. About a fifth of the library was added after this comparison: most of its magnets, ordered alloys and semimetals, every crystal of over 24 atoms, and those with Pr, Nd or a noble gas.", "properties": {"valence offset": {"bar": "missed, with a mean error in a change of 0.92 eV, against a bar of 0.35 and 1.76 for predicting no change", "least_change_taken_as_resolved": "0.95 eV"}, "conduction offset": {"bar": "missed, with a mean error in a change of 0.70 eV, against a bar of 0.35 and 1.42 for predicting no change", "least_change_taken_as_resolved": "0.95 eV"}}}, "known_limit": "Where our DFT code holds a lanthanide's 4f shell in the core, it uses pslibrary's PAW files with an added f projector. That projector was set by agreement with VASP, so a repeat in VASP isn't wholly independent. Our DFT code often warns that a k-mesh, which is shifted off Γ, lacks the crystal's symmetry. For 107 bulk crystals with that warning, the HSE06 gaps were within 0.1 eV of VASP's. Its effect on the slabs is untested.", "warnings": ["The 4f electrons of Tb are held in the core, as for a trivalent atom, by pslibrary's PAW files with an added f projector that was set by agreement with VASP.", "Nothing tests how far the two crystals would react in time, or whether this interface could be grown. Other faces, endings or oxygen contents can give very different values."], "substrate": {"formula": "InP", "space_group": "F-43m", "lattice_lengths_A": [5.886, 5.886, 5.886], "face": "(110)", "cells_in_the_ending": 1, "outer_planes_before_relaxing": "InP, InP at 2.1 Å", "on_the_relaxed_bare_face": "each element's outermost atom lies at a depth of 0.0 Å for P and 0.7 Å for In", "hse06_gap_eV": 1.38, "r2scan_rvv10_gap_without_spin_orbit_coupling_eV": 1.06, "spin_orbit_coupling_included": true, "bare_ionisation_energy_eV": 5.62, "bare_electron_affinity_eV": 4.24}, "film": {"formula": "RbTbS2", "space_group": "R-3m", "lattice_lengths_A": [4.062, 4.062, 22.829], "face": "(10-14)", "cells_in_the_ending": 1, "outer_planes_before_relaxing": "RbTbS, S at 0.4 Å, RbTbS at 3.1 Å", "on_the_relaxed_bare_face": "each element's outermost atom lies at a depth of 0.0 Å for Rb, 0.1 Å for S and 0.5 Å for Tb", "note": "The lattice lengths are the unstrained crystal's, and the bare levels the strained film's.", "hse06_gap_eV": 3.13, "r2scan_rvv10_gap_without_spin_orbit_coupling_eV": 2.59, "spin_orbit_coupling_included": true, "bare_ionisation_energy_eV": 5.21, "bare_electron_affinity_eV": 2.08}, "fit": "2 cells of RbTbS₂(10-14) on 3 of InP(110), with [1-210] along [1-10], in 73.5 Å² and 122 atoms; the film is strained by +2.5% and −1.2% in the plane and +0.1% along its normal", "values": {"valence_offset_eV": -0.94, "conduction_offset_eV": 0.8, "work_of_separation_J_per_m2": 0.63, "shortest_distance_across_A": 2.63, "interface_dipole_eV": -1.35, "alignment": "straddling (type I), with the lower conduction edge in InP and the higher valence edge in InP"}, "standard_errors": {}, "definitions": {"valence_offset_eV": "The film's valence edge less the substrate's.", "conduction_offset_eV": "The film's conduction edge less the substrate's.", "work_of_separation_J_per_m2": "The energy to part the interface into two relaxed slabs, with the film still strained.", "shortest_distance_across_A": "The shortest distance between an atom of the substrate and one of the film.", "interface_dipole_eV": "How far joining raises the film's levels against the substrate's, from where a common vacuum level puts them."}, "search": ["the learned potential PET-MAD, with D3's dispersion, relaxed 32 placings, and has a work of separation of 0.63 J/m² for this one", "InP ends, before relaxing and in one cell of its face, in InP, InP at 2.1 Å", "RbTbS₂ ends, before relaxing and in one cell of its face, in RbTbS, S at 0.4 Å, RbTbS at 3.1 Å", "the potential has no spin, and was given Y in place of Tb"], "other_endings": [], "bonding": "shortest distance across 2.63 Å (S–In, the film's atom first); contacts within 1.17 times their covalent radii and 0.7 Å of both atoms' shortest: S–In 2.7 per nm² at 2.63–2.67 Å, Tb–P 2.7 per nm² at 2.91–2.93 Å, Rb–P 2.7 per nm² at 3.05–3.55 Å", "structure": {"cell_A": [[4.162, 0.0, 0.0], [0.0, 17.658, 0.0], [0.0, 0.0, 56.0]], "symbols": "In P In P In P In P In P In P In P In P In P In P In P In P In P In P In P In P In P In P In P In P In P In P In P In P In P In P In P In P In P In P In P In P In P S Rb Tb S S Rb Tb S S Rb Tb S S Rb Tb S S Rb Tb S S Rb Tb S S Rb Tb S S Rb Tb S S Rb Tb S S Rb Tb S S Rb Tb S S Rb Tb S S Rb Tb S S Rb Tb S", "substrate_atoms": 66, "positions_from_the_learned_potential_A": [[4.16, 17.24, 7.64], [2.08, 4.23, 6.98], [2.08, 2.93, 9.2], [0.0, 1.47, 9.3], [0.0, 17.64, 11.4], [2.08, 4.38, 11.34], [2.08, 2.94, 13.44], [0.0, 1.47, 13.44], [0.0, 0.0, 15.52], [2.08, 4.41, 15.52], [2.08, 2.94, 17.6], [0.0, 1.47, 17.6], [0.0, 0.0, 19.68], [2.08, 4.41, 19.68], [2.08, 2.94, 21.77], [0.0, 1.47, 21.77], [4.15, 0.12, 23.95], [2.08, 4.32, 23.94], [2.08, 2.97, 26.17], [4.15, 1.4, 26.26], [4.16, 17.05, 28.0], [2.07, 4.58, 28.18], [4.16, 5.47, 7.64], [2.08, 10.12, 6.98], [2.08, 8.82, 9.2], [0.0, 7.35, 9.3], [0.0, 5.87, 11.4], [2.08, 10.27, 11.34], [2.08, 8.83, 13.44], [0.0, 7.36, 13.44], [0.0, 5.89, 15.52], [2.08, 10.3, 15.52], [2.08, 8.83, 17.6], [0.0, 7.36, 17.6], [0.0, 5.89, 19.68], [2.08, 10.3, 19.68], [2.08, 8.83, 21.77], [0.0, 7.36, 21.77], [4.16, 5.84, 23.85], [2.08, 10.29, 23.78], [2.08, 8.86, 25.86], [4.16, 7.43, 25.85], [4.15, 6.03, 27.94], [2.07, 10.3, 27.95], [4.16, 11.35, 7.64], [2.08, 16.01, 6.98], [2.08, 14.7, 9.2], [0.0, 13.24, 9.3], [0.0, 11.75, 11.4], [2.08, 16.15, 11.34], [2.08, 14.72, 13.44], [0.0, 13.24, 13.44], [0.0, 11.77, 15.52], [2.08, 16.19, 15.52], [2.08, 14.72, 17.6], [0.0, 13.24, 17.6], [0.0, 11.77, 19.68], [2.08, 16.19, 19.68], [2.08, 14.72, 21.77], [0.0, 13.24, 21.77], [4.16, 11.71, 23.74], [2.07, 16.3, 23.79], [2.08, 14.68, 25.71], [4.16, 13.27, 25.7], [4.15, 11.59, 27.51], [2.07, 15.67, 28.0], [4.15, 2.19, 48.98], [2.08, 8.36, 49.02], [2.07, 3.88, 48.54], [4.16, 5.77, 48.54], [2.07, 3.98, 45.92], [4.16, 10.2, 45.8], [4.15, 5.86, 45.8], [2.07, 7.67, 45.58], [4.15, 5.78, 43.03], [2.07, 3.21, 42.8], [2.07, 7.62, 42.8], [4.16, 9.46, 42.57], [2.07, 7.61, 40.03], [4.16, 5.03, 39.8], [4.16, 9.44, 39.8], [2.08, 2.45, 39.58], [4.15, 9.43, 37.04], [2.07, 6.85, 36.81], [2.07, 2.44, 36.8], [4.16, 4.28, 36.58], [2.08, 2.37, 34.09], [4.16, 8.58, 33.8], [4.16, 4.17, 33.86], [2.07, 6.07, 33.55], [4.15, 3.95, 31.23], [2.07, 1.73, 30.3], [2.07, 5.67, 30.85], [4.15, 7.42, 30.18], [4.15, 11.02, 48.98], [2.08, 17.19, 49.02], [2.07, 12.71, 48.54], [4.16, 14.6, 48.54], [2.07, 12.81, 45.92], [4.16, 1.37, 45.8], [4.15, 14.69, 45.8], [2.07, 16.5, 45.58], [4.15, 14.61, 43.03], [2.07, 12.03, 42.8], [2.07, 16.45, 42.8], [4.16, 0.63, 42.57], [2.07, 16.43, 40.03], [4.16, 13.86, 39.8], [4.16, 0.62, 39.8], [2.08, 11.28, 39.58], [4.15, 0.6, 37.04], [2.07, 15.68, 36.81], [2.07, 11.27, 36.8], [4.16, 13.1, 36.58], [2.07, 11.21, 34.05], [0.0, 17.54, 33.8], [4.16, 13.07, 33.77], [2.07, 14.9, 33.54], [4.16, 13.07, 30.96], [2.08, 10.21, 31.0], [2.07, 14.92, 30.81], [4.15, 16.86, 30.65]], "relaxed_positions_A": [[4.16, 17.24, 7.64], [2.08, 4.23, 6.98], [2.08, 2.93, 9.2], [0.0, 1.47, 9.3], [0.0, 17.64, 11.4], [2.08, 4.38, 11.34], [2.08, 2.94, 13.44], [0.0, 1.47, 13.44], [0.0, 0.0, 15.52], [2.08, 4.41, 15.52], [2.08, 2.94, 17.6], [0.0, 1.47, 17.6], [0.0, 0.0, 19.68], [2.08, 4.41, 19.68], [2.08, 2.94, 21.77], [0.0, 1.47, 21.77], [4.16, 0.12, 23.96], [2.08, 4.33, 23.94], [2.08, 2.97, 26.17], [4.16, 1.4, 26.26], [4.16, 17.04, 28.0], [2.08, 4.56, 28.19], [4.16, 5.47, 7.64], [2.08, 10.12, 6.98], [2.08, 8.82, 9.2], [0.0, 7.35, 9.3], [0.0, 5.87, 11.4], [2.08, 10.27, 11.34], [2.08, 8.83, 13.44], [0.0, 7.36, 13.44], [0.0, 5.89, 15.52], [2.08, 10.3, 15.52], [2.08, 8.83, 17.6], [0.0, 7.36, 17.6], [0.0, 5.89, 19.68], [2.08, 10.3, 19.68], [2.08, 8.83, 21.77], [0.0, 7.36, 21.77], [4.16, 5.84, 23.85], [2.08, 10.29, 23.79], [2.08, 8.86, 25.89], [4.16, 7.43, 25.86], [4.16, 6.02, 27.95], [2.07, 10.3, 27.97], [4.16, 11.35, 7.64], [2.08, 16.01, 6.98], [2.08, 14.7, 9.2], [0.0, 13.24, 9.3], [0.0, 11.75, 11.4], [2.08, 16.15, 11.34], [2.08, 14.72, 13.44], [0.0, 13.24, 13.44], [0.0, 11.77, 15.52], [2.08, 16.19, 15.52], [2.08, 14.72, 17.6], [0.0, 13.24, 17.6], [0.0, 11.77, 19.68], [2.08, 16.19, 19.68], [2.08, 14.72, 21.77], [0.0, 13.24, 21.77], [4.16, 11.7, 23.74], [2.08, 16.3, 23.79], [2.08, 14.68, 25.7], [4.16, 13.28, 25.69], [4.16, 11.59, 27.51], [2.08, 15.65, 27.99], [4.15, 2.18, 49.0], [2.08, 8.35, 49.04], [2.07, 3.87, 48.57], [4.16, 5.76, 48.57], [2.07, 3.97, 45.94], [4.16, 10.19, 45.83], [4.15, 5.85, 45.82], [2.08, 7.66, 45.6], [4.15, 5.77, 43.06], [2.07, 3.19, 42.83], [2.07, 7.61, 42.82], [4.16, 9.45, 42.6], [2.07, 7.59, 40.06], [4.16, 5.02, 39.83], [4.16, 9.43, 39.83], [2.08, 2.44, 39.6], [4.15, 9.42, 37.06], [2.07, 6.84, 36.83], [2.07, 2.43, 36.83], [4.16, 4.26, 36.6], [2.08, 2.37, 34.1], [4.16, 8.59, 33.82], [4.16, 4.17, 33.88], [2.08, 6.08, 33.57], [4.16, 3.96, 31.24], [2.07, 1.73, 30.33], [2.07, 5.69, 30.87], [4.16, 7.43, 30.17], [4.15, 11.01, 49.0], [2.08, 17.18, 49.04], [2.07, 12.7, 48.57], [4.16, 14.59, 48.57], [2.07, 12.8, 45.94], [4.16, 1.36, 45.83], [4.15, 14.68, 45.82], [2.08, 16.49, 45.6], [4.15, 14.6, 43.06], [2.07, 12.02, 42.83], [2.07, 16.44, 42.82], [4.16, 0.62, 42.6], [2.07, 16.42, 40.06], [4.16, 13.85, 39.83], [4.16, 0.6, 39.83], [2.08, 11.27, 39.6], [4.15, 0.59, 37.06], [2.07, 15.67, 36.83], [2.07, 11.26, 36.83], [4.16, 13.09, 36.6], [2.07, 11.21, 34.06], [-0.0, 17.54, 33.81], [4.16, 13.06, 33.8], [2.08, 14.9, 33.56], [4.16, 13.06, 30.96], [2.08, 10.21, 31.01], [2.08, 14.91, 30.83], [4.16, 16.86, 30.66]], "largest_force_eV_per_A": 0.037}, "run_times": ["structure search with the learned potential PET-MAD and D3 (122 atoms): 173 s on 16 vCPUs (AMD EPYC).", "r²SCAN+rVV10 potentials and edges of a bulk crystal in our DFT code, 2 runs (2 to 4 atoms): 5 to 13 s each on 16 vCPUs (AMD EPYC, Intel Xeon).", "HSE06 band edges of a bulk crystal in our DFT code (2 atoms): 19 s on 16 vCPUs (Intel Xeon).", "HSE06 band edges of a bulk crystal in our DFT code (4 atoms): 20 s on 16 vCPUs (AMD EPYC).", "r²SCAN+rVV10 relaxation of a slab in our DFT code, 3 runs (56 to 122 atoms): 57 to 163 s each on 16 vCPUs (AMD EPYC, Intel Xeon).", "r²SCAN+rVV10 single point of a slab in our DFT code, 3 runs (56 to 122 atoms): 35 to 144 s each on 16 vCPUs (AMD EPYC)."]}